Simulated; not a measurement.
{"series": "A film of a polar (Pca2₁) fluorite-type crystal (001), 8 cation planes thick, at the polar bulk's lattice, between Rh(110) electrodes, polarised upwards, with one O moved from the film's outermost layer into the electrode at the top face", "what_changes": "the film", "about": "These values are gathered from the members' own records, and the series may have further members that aren't given here. A pair of members is compared in the methods that have both. The methods disagree on it if two put it in opposite orders, each by more than any stated margin, and it's otherwise too close to tell if one is within that margin. Signs are counted likewise. A percentage is null where the mean size is within the margin. Agreement between methods doesn't show that they're right.", "quantities": [{"quantity": "the energy to make the defect, in eV", "methods_and_checks": ["Each is a shorted, periodic stack at 0 K, relaxed in r²SCAN+rVV10 in VASP from one domain, with interfaces that the learned potential PET-MAD proposed. The other methods are single points on that structure. The electrodes are strained onto the film, by amounts and in cells that can differ between members. An alloy is one ordered arrangement. A stack with an electrode of pure Fe, Co or Ni has collinear spin, and any other has no spin, even if it's magnetic. A defect can trade electrons with the electrodes, and a charged one is then a sheet of charge, which can cost more than a dilute one would. Against measurements of which electrode takes more oxygen from Hf₀.₅Zr₀.₅O₂, three of four pairs are in the right order, which just misses our mark. TiN rightly comes before RuO₂, Mo and Pt, but W wrongly comes after Pt, by 0.3 eV (9%). Faces of nearly the same energy can have very different barriers, and the search can miss a lower one. Between HfO₂, Hf₀.₅Zr₀.₅O₂ and ZrO₂ on one electrode, beyond the usual shift between those films, 30% of the barriers differed by over 0.25 eV (14% of their mean), and the worst by 2.5 eV, which can reverse the change on switching. So such a difference may come from the face that was found, and not from the film or electrode."], "members": [{"member": "HfO₂", "note": "There is one in 79 Å², and the emptied site is 17.9 Å above the bottom cation plane and the atom is 20.6 Å above the bottom cation plane. Its cell has 79 Å², with an electrode strained by up to 3%. It has doubts on a distorted electrode.", "r²SCAN+rVV10": 4.02, "PBEsol": 3.78, "LDA": 3.68, "RPBE": 3.93}, {"member": "Hf₀.₅Zr₀.₅O₂", "note": "There is one in 79 Å², and the emptied site is 18.0 Å above the bottom cation plane and the atom is 20.5 Å above the bottom cation plane. Its cell has 79 Å², with an electrode strained by up to 2%.", "r²SCAN+rVV10": 3.73, "PBEsol": 3.54, "LDA": 3.44, "RPBE": 3.68}], "agreement": {"margin": 0.05, "all methods": {"on_each_member's_sign": {"agree": 2, "disagree": 0}, "on_each_pair's_order": {"agree": 1, "disagree": 0}}, "PBEsol against r²SCAN+rVV10": {"on_each_member's_sign": {"agree": 2, "disagree": 0}, "on_each_pair's_order": {"agree": 1, "disagree": 0}, "mean_difference": -0.215, "mean_absolute_difference_as_percent_of_the_mean_size": 5.5, "mean_absolute_difference_in_changes_between_members_as_percent_of_their_mean_size": 17.2}, "LDA against r²SCAN+rVV10": {"on_each_member's_sign": {"agree": 2, "disagree": 0}, "on_each_pair's_order": {"agree": 1, "disagree": 0}, "mean_difference": -0.315, "mean_absolute_difference_as_percent_of_the_mean_size": 8.1, "mean_absolute_difference_in_changes_between_members_as_percent_of_their_mean_size": 17.2}, "RPBE against r²SCAN+rVV10": {"on_each_member's_sign": {"agree": 2, "disagree": 0}, "on_each_pair's_order": {"agree": 1, "disagree": 0}, "mean_difference": -0.07, "mean_absolute_difference_as_percent_of_the_mean_size": 1.8, "mean_absolute_difference_in_changes_between_members_as_percent_of_their_mean_size": 13.8}}}]}